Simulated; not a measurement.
{"material": "P-42₁m BaS₃(100) on C2/m AlNbO₄(001)", "family": "junctions of semiconductors and insulators", "design": {"substrate": "AlNbO4", "film": "BaS3", "fit": 1}, "method": "One abrupt interface between two stoichiometric slabs in vacuum, at 0 K, with the film strained to the substrate. Indices are on the axes of each space group's standard setting. Each crystal was relaxed beforehand in r²SCAN+rVV10 in VASP. The learned potential PET-MAD ranked its faces and endings, and with D3 chose the arrangement, and but for magnetic metals and some other magnets set the film's thinning and inner displacements and each slab's far face, which DFT holds as they are. r²SCAN+rVV10 in our DFT code (PAW, 480 eV, dipole correction) relaxed up to 6 Å on each side of the interface, and the same atoms of each slab alone, for up to three pairs of endings. The values are those of the pair with the highest work of separation less the cost of its two cuts, which is the potential's less what the bare slabs gain in DFT. Band edges are those of the unstrained bulk crystals in HSE06, plus any spin–orbit shift from r²SCAN in VASP, lined up by the atoms' potentials in each slab's middle, and followed to the interface along any field there.", "check_against_measurements": {"summary": "The valence offsets were compared with published measurements on 103 pairs, whatever face was measured, and the conduction offsets on 40, many of them derived from measured gaps. They were 0.91 and 0.93 eV off (root mean square). Half of the valence offsets were within 0.38 eV, but 19 missed by over 1 eV, and the worst by 3.9 eV. Sorted afterwards, those with a face that is said to be made neutral by a partly filled plane, or with a warning of a field, did no better than predicting no change, and those with a gap of over 6 eV were about 1.2 eV off. The work and the dipole are unchecked. About a fifth of the library was added after this comparison: most of its magnets, ordered alloys and semimetals, every crystal of over 24 atoms, and those with Pr, Nd or a noble gas.", "properties": {"valence offset": {"bar": "missed, with a mean error in a change of 0.92 eV, against a bar of 0.35 and 1.76 for predicting no change", "least_change_taken_as_resolved": "0.95 eV"}, "conduction offset": {"bar": "missed, with a mean error in a change of 0.70 eV, against a bar of 0.35 and 1.42 for predicting no change", "least_change_taken_as_resolved": "0.95 eV"}}}, "known_limit": "Our DFT code often warns that a k-mesh, which is shifted off Γ, lacks the crystal's symmetry. For 107 bulk crystals with that warning, the HSE06 gaps were within 0.1 eV of VASP's. Its effect on the slabs is untested.", "warnings": ["Nothing tests how far the two crystals would react in time, or whether this interface could be grown. Other faces, endings or oxygen contents can give very different values."], "substrate": {"formula": "AlNbO4", "space_group": "C2/m", "lattice_lengths_A": [12.107, 3.755, 6.469], "face": "(001)", "cells_in_the_ending": 1, "outer_planes_before_relaxing": "AlO₂, NbO at 0.5 Å, O at 2.1 Å, O at 2.4 Å", "on_the_relaxed_bare_face": "each element's outermost atom lies at a depth of 0.0 Å for O, 0.4 Å for Al and 0.6 Å for Nb", "hse06_gap_eV": 5.12, "r2scan_rvv10_gap_without_spin_orbit_coupling_eV": 4.04, "spin_orbit_coupling_included": true, "bare_ionisation_energy_eV": 8.36, "bare_electron_affinity_eV": 3.25}, "film": {"formula": "BaS3", "space_group": "P-42_1m", "lattice_lengths_A": [6.869, 6.869, 4.164], "face": "(100)", "cells_in_the_ending": 1, "outer_planes_before_relaxing": "S, BaS at 1.2 Å, S at 2.5 Å", "on_the_relaxed_bare_face": "each element's outermost atom lies at a depth of 0.0 Å for S and 1.4 Å for Ba", "note": "The lattice lengths are the unstrained crystal's, and the bare levels the strained film's.", "hse06_gap_eV": 2.45, "r2scan_rvv10_gap_without_spin_orbit_coupling_eV": 1.77, "spin_orbit_coupling_included": true, "bare_ionisation_energy_eV": 5.85, "bare_electron_affinity_eV": 3.4}, "fit": "3 cells of BaS₃(100) on 4 of AlNbO₄(001), with [011] along [130], in 90.9 Å² and 216 atoms; the film is strained by +4.6% and +1.3% in the plane and −2.9% along its normal", "values": {"valence_offset_eV": 2.91, "conduction_offset_eV": 0.24, "work_of_separation_J_per_m2": 0.51, "shortest_distance_across_A": 2.45, "interface_dipole_eV": 0.4, "alignment": "staggered (type II), with the lower conduction edge in AlNbO₄ and the higher valence edge in BaS₃"}, "standard_errors": {}, "definitions": {"valence_offset_eV": "The film's valence edge less the substrate's.", "conduction_offset_eV": "The film's conduction edge less the substrate's.", "work_of_separation_J_per_m2": "The energy to part the interface into two relaxed slabs, with the film still strained.", "shortest_distance_across_A": "The shortest distance between an atom of the substrate and one of the film.", "interface_dipole_eV": "How far joining raises the film's levels against the substrate's, from where a common vacuum level puts them."}, "search": ["the learned potential PET-MAD, with D3's dispersion, relaxed 32 placings, and has a work of separation of 0.51 J/m² for this one", "AlNbO₄ ends, before relaxing and in one cell of its face, in AlO₂, NbO at 0.5 Å, O at 2.1 Å, O at 2.4 Å", "BaS₃ ends, before relaxing and in one cell of its face, in S, BaS at 1.2 Å, S at 2.5 Å"], "other_endings": [], "bonding": "shortest distance across 2.45 Å (S–Al, the film's atom first); contacts within 1.17 times their covalent radii and 0.7 Å of both atoms' shortest: S–Al 1.1 per nm² at 2.45 Å, S–Nb 2.2 per nm² at 2.66–2.74 Å, Ba–O 4.4 per nm² at 2.75–3.24 Å, Ba–Nb 1.1 per nm² at 3.86 Å", "structure": {"cell_A": [[-5.632, 6.054, 0.0], [-9.387, -6.054, 0.0], [0.0, 0.0, 51.2]], "symbols": "O O Al O Nb O O Nb O Al O O O O Al O Nb O O Nb O Al O O O O Al O Nb O O Nb O Al O O O O Al O Nb O O Nb O Al O O O O Al O Nb O O Nb O Al O O O O Al O Nb O O Nb O Al O O O O Al O Nb O O Nb O Al O O O O Al O Nb O O Nb O Al O O O O Al O Nb O O Nb O Al O O O O Al O Nb O O Nb O Al O O O O Al O Nb O O Nb O Al O O O O Al O Nb O O Nb O Al O O S Ba S S S Ba S S S Ba S S S Ba S S S Ba S S S Ba S S S Ba S S S Ba S S S Ba S S S Ba S S S Ba S S S Ba S S S Ba S S S Ba S S S Ba S S S Ba S S S Ba S S S Ba S S", "substrate_atoms": 144, "positions_from_the_learned_potential_A": [[-9.39, 2.04, 6.71], [-5.63, -1.78, 6.84], [-3.75, -2.21, 7.09], [-3.75, -0.22, 6.97], [-9.39, 0.3, 7.36], [-3.76, -2.32, 8.88], [-9.39, 0.44, 9.15], [-3.76, -2.17, 10.66], [-5.63, -1.65, 10.86], [-9.39, 0.29, 11.0], [-3.75, -0.05, 11.22], [-9.39, 2.11, 11.25], [-3.75, -2.0, 12.95], [-9.39, 0.17, 12.98], [-3.75, -0.18, 13.19], [-11.26, 1.76, 13.36], [-9.39, 2.28, 13.56], [-3.75, -0.33, 15.01], [-9.39, 2.42, 15.35], [-3.75, -0.19, 16.8], [-9.39, 0.33, 17.01], [-9.39, 2.27, 17.18], [-11.26, 1.92, 17.39], [-3.75, -1.96, 17.42], [-3.78, -0.03, 19.15], [-9.38, 2.15, 19.14], [-11.24, 1.78, 19.4], [-5.65, -2.33, 19.59], [-3.76, -1.8, 19.73], [-11.01, 1.53, 21.26], [-3.76, -1.77, 21.52], [-11.14, 1.49, 23.06], [-9.27, 2.44, 23.53], [-4.1, -1.81, 23.31], [-5.82, -2.37, 23.28], [-10.93, -0.35, 23.66], [-5.63, 2.04, 6.71], [-7.51, 4.27, 6.84], [-5.63, 3.84, 7.09], [-5.63, 5.83, 6.97], [-5.63, 0.3, 7.36], [-5.63, 3.74, 8.88], [-5.63, 0.44, 9.15], [-5.64, 3.88, 10.66], [-7.51, 4.41, 10.86], [-5.63, 0.29, 11.0], [-5.63, 6.0, 11.22], [-5.63, 2.11, 11.25], [-5.63, 4.05, 12.95], [-5.63, 0.17, 12.98], [-5.63, 5.88, 13.19], [-7.51, 1.76, 13.36], [-5.63, 2.28, 13.56], [-5.63, 5.72, 15.01], [-5.63, 2.42, 15.35], [-5.63, 5.86, 16.8], [-5.63, 0.33, 17.01], [-5.63, 2.27, 17.18], [-7.51, 1.92, 17.39], [-5.63, 4.1, 17.42], [-5.63, 6.04, 19.11], [-5.63, 2.16, 19.17], [-7.51, 1.81, 19.36], [-7.52, 3.74, 19.46], [-5.66, 4.28, 19.7], [-7.5, 1.71, 21.24], [-5.9, 4.58, 21.47], [-7.38, 1.76, 23.03], [-5.48, 1.41, 23.26], [-5.66, 4.53, 23.22], [-6.9, 3.47, 23.91], [-7.71, 0.05, 23.84], [-11.27, -4.01, 6.71], [-13.14, -1.78, 6.84], [-11.26, -2.21, 7.09], [-11.26, -0.22, 6.97], [-1.88, 0.3, 7.36], [-11.27, -2.32, 8.88], [-1.88, 0.44, 9.15], [-11.27, -2.17, 10.66], [-13.14, -1.65, 10.86], [-1.88, 0.29, 11.0], [-11.26, -0.05, 11.22], [-11.27, -3.94, 11.25], [-11.26, -2.0, 12.95], [-1.88, 0.17, 12.98], [-11.26, -0.18, 13.19], [-3.75, 1.76, 13.36], [-11.26, -3.77, 13.56], [-11.26, -0.33, 15.01], [-11.26, -3.63, 15.35], [-11.26, -0.19, 16.8], [-1.88, 0.33, 17.01], [-11.26, -3.78, 17.18], [-3.75, 1.92, 17.39], [-11.26, -1.96, 17.42], [-11.28, -0.02, 19.08], [-11.27, -3.9, 19.12], [-3.75, 1.8, 19.39], [-3.78, 3.76, 19.56], [-11.27, -1.8, 19.6], [-3.6, 1.67, 21.23], [-11.21, -1.62, 21.38], [-3.64, 1.58, 23.03], [-11.15, -3.49, 23.35], [-11.71, -1.78, 23.03], [-4.02, 3.91, 23.2], [-3.21, -0.18, 23.42], [-7.51, -4.01, 6.71], [-9.39, -1.78, 6.84], [-7.51, -2.21, 7.09], [-7.51, -0.22, 6.97], [-13.14, 0.3, 7.36], [-7.51, -2.32, 8.88], [-13.14, 0.44, 9.15], [-7.51, -2.17, 10.66], [-9.39, -1.65, 10.86], [-13.14, 0.29, 11.0], [-7.51, -0.05, 11.22], [-7.51, -3.94, 11.25], [-7.51, -2.0, 12.95], [-13.14, 0.17, 12.98], [-7.51, -0.18, 13.19], [-9.39, -4.3, 13.36], [-7.51, -3.77, 13.56], [-7.51, -0.33, 15.01], [-7.51, -3.63, 15.35], [-7.51, -0.19, 16.8], [-13.14, 0.33, 17.01], [-7.51, -3.78, 17.18], [-9.39, -4.13, 17.39], [-7.51, -1.96, 17.42], [-7.5, -0.02, 19.12], [-7.5, -3.91, 19.18], [-9.38, -4.25, 19.35], [-9.38, -2.31, 19.44], [-7.53, -1.79, 19.69], [-9.4, -4.34, 21.22], [-7.68, -1.55, 21.48], [-9.26, -4.25, 23.0], [-7.36, -4.66, 23.1], [-7.4, -1.59, 23.22], [-8.71, -2.59, 23.89], [-0.25, 0.14, 23.87], [-6.11, 4.21, 44.49], [-4.91, 1.57, 43.05], [-1.46, -0.39, 43.42], [-11.24, -3.07, 42.24], [-5.48, 3.86, 41.03], [-8.31, 2.57, 39.95], [-4.56, 2.42, 39.85], [-2.98, 3.14, 38.73], [-6.36, 4.34, 37.75], [-4.8, 1.57, 36.58], [-1.63, -0.27, 36.56], [-11.33, -3.02, 35.39], [-5.45, 3.83, 34.42], [-8.26, 2.58, 33.24], [-4.55, 2.41, 33.22], [-2.98, 3.14, 32.06], [-6.36, 4.34, 31.08], [-4.82, 1.57, 29.92], [-1.64, -0.27, 29.9], [-11.18, -2.97, 28.53], [-5.42, 3.86, 27.76], [-8.15, 2.62, 26.66], [-4.82, 2.14, 26.76], [-3.18, 2.5, 25.59], [-8.61, -3.86, 44.49], [-13.05, -0.44, 43.05], [-9.6, -2.4, 43.42], [-9.98, 0.96, 42.24], [-7.99, -4.21, 41.03], [-1.43, 0.55, 39.95], [-12.69, 0.4, 39.85], [-11.11, 1.12, 38.73], [-8.86, -3.73, 37.75], [-12.94, -0.45, 36.58], [-9.76, -2.29, 36.56], [-10.08, 1.02, 35.39], [-7.95, -4.24, 34.42], [-1.37, 0.56, 33.24], [-12.68, 0.39, 33.22], [-11.11, 1.12, 32.06], [-8.86, -3.73, 31.08], [-12.84, -0.46, 29.84], [-9.73, -2.28, 29.85], [-10.06, 1.09, 28.74], [-8.05, -4.27, 27.69], [-1.22, 0.36, 26.54], [-12.52, 0.53, 26.5], [-10.97, 1.64, 25.73], [-7.36, 0.18, 44.49], [-6.17, -2.46, 43.05], [-8.35, 1.63, 43.42], [-3.1, -1.05, 42.24], [-6.73, -0.18, 41.03], [-9.56, -1.47, 39.95], [-5.81, -1.62, 39.85], [-4.23, -0.9, 38.73], [-7.61, 0.31, 37.75], [-6.06, -2.47, 36.58], [-8.51, 1.74, 36.56], [-3.2, -1.0, 35.39], [-6.7, -0.2, 34.42], [-9.51, -1.46, 33.24], [-5.8, -1.63, 33.22], [-4.23, -0.9, 32.06], [-7.61, 0.31, 31.08], [-6.17, -2.42, 29.83], [-8.55, 1.78, 29.96], [-3.18, -0.98, 28.69], [-6.98, -0.19, 27.69], [-9.58, -1.29, 26.06], [-6.07, -1.72, 26.63], [-4.36, -1.01, 25.64]], "relaxed_positions_A": [[-9.39, 2.04, 6.71], [-5.63, -1.78, 6.84], [-3.75, -2.21, 7.09], [-3.75, -0.22, 6.97], [-9.39, 0.3, 7.36], [-3.76, -2.32, 8.88], [-9.39, 0.44, 9.15], [-3.76, -2.17, 10.66], [-5.63, -1.65, 10.86], [-9.39, 0.29, 11.0], [-3.75, -0.05, 11.22], [-9.39, 2.11, 11.25], [-3.75, -2.0, 12.95], [-9.39, 0.17, 12.98], [-3.75, -0.18, 13.19], [-11.26, 1.76, 13.36], [-9.39, 2.28, 13.56], [-3.75, -0.33, 15.01], [-9.39, 2.42, 15.35], [-3.75, -0.19, 16.8], [-9.39, 0.33, 17.01], [-9.39, 2.27, 17.18], [-11.26, 1.92, 17.39], [-3.75, -1.96, 17.42], [-3.78, -0.03, 19.13], [-9.38, 2.15, 19.13], [-11.24, 1.78, 19.42], [-5.65, -2.34, 19.58], [-3.76, -1.81, 19.73], [-11.01, 1.53, 21.24], [-3.79, -1.75, 21.52], [-11.13, 1.49, 23.06], [-9.27, 2.43, 23.49], [-4.11, -1.81, 23.33], [-5.83, -2.36, 23.27], [-10.91, -0.34, 23.63], [-5.63, 2.04, 6.71], [-7.51, 4.27, 6.84], [-5.63, 3.84, 7.09], [-5.63, 5.83, 6.97], [-5.63, 0.3, 7.36], [-5.63, 3.74, 8.88], [-5.63, 0.44, 9.15], [-5.64, 3.88, 10.66], [-7.51, 4.41, 10.86], [-5.63, 0.29, 11.0], [-5.63, 6.0, 11.22], [-5.63, 2.11, 11.25], [-5.63, 4.05, 12.95], [-5.63, 0.17, 12.98], [-5.63, 5.88, 13.19], [-7.51, 1.76, 13.36], [-5.63, 2.28, 13.56], [-5.63, 5.72, 15.01], [-5.63, 2.42, 15.35], [-5.63, 5.86, 16.8], [-5.63, 0.33, 17.01], [-5.63, 2.27, 17.18], [-7.51, 1.92, 17.39], [-5.63, 4.1, 17.42], [-5.63, 6.04, 19.09], [-5.63, 2.15, 19.17], [-7.51, 1.8, 19.39], [-7.52, 3.73, 19.47], [-5.66, 4.28, 19.7], [-7.49, 1.7, 21.24], [-5.88, 4.58, 21.47], [-7.37, 1.75, 23.04], [-5.46, 1.41, 23.25], [-5.65, 4.53, 23.23], [-6.9, 3.46, 23.89], [-7.71, 0.05, 23.85], [-11.27, -4.01, 6.71], [-13.14, -1.78, 6.84], [-11.26, -2.21, 7.09], [-11.26, -0.22, 6.97], [-1.88, 0.3, 7.36], [-11.27, -2.32, 8.88], [-1.88, 0.44, 9.15], [-11.27, -2.17, 10.66], [-13.14, -1.65, 10.86], [-1.88, 0.29, 11.0], [-11.26, -0.05, 11.22], [-11.27, -3.94, 11.25], [-11.26, -2.0, 12.95], [-1.88, 0.17, 12.98], [-11.26, -0.18, 13.19], [-3.75, 1.76, 13.36], [-11.26, -3.77, 13.56], [-11.26, -0.33, 15.01], [-11.26, -3.63, 15.35], [-11.26, -0.19, 16.8], [-1.88, 0.33, 17.01], [-11.26, -3.78, 17.18], [-3.75, 1.92, 17.39], [-11.26, -1.96, 17.42], [-11.28, -0.02, 19.06], [-11.27, -3.9, 19.12], [-3.75, 1.79, 19.4], [-3.78, 3.75, 19.56], [-11.27, -1.8, 19.62], [-3.59, 1.66, 21.21], [-11.22, -1.63, 21.39], [-3.62, 1.56, 23.03], [-11.15, -3.5, 23.33], [-11.7, -1.79, 23.05], [-4.01, 3.92, 23.19], [-3.19, -0.2, 23.41], [-7.51, -4.01, 6.71], [-9.39, -1.78, 6.84], [-7.51, -2.21, 7.09], [-7.51, -0.22, 6.97], [-13.14, 0.3, 7.36], [-7.51, -2.32, 8.88], [-13.14, 0.44, 9.15], [-7.51, -2.17, 10.66], [-9.39, -1.65, 10.86], [-13.14, 0.29, 11.0], [-7.51, -0.05, 11.22], [-7.51, -3.94, 11.25], [-7.51, -2.0, 12.95], [-13.14, 0.17, 12.98], [-7.51, -0.18, 13.19], [-9.39, -4.3, 13.36], [-7.51, -3.77, 13.56], [-7.51, -0.33, 15.01], [-7.51, -3.63, 15.35], [-7.51, -0.19, 16.8], [-13.14, 0.33, 17.01], [-7.51, -3.78, 17.18], [-9.39, -4.13, 17.39], [-7.51, -1.96, 17.42], [-7.5, -0.02, 19.11], [-7.5, -3.91, 19.17], [-9.39, -4.25, 19.38], [-9.38, -2.32, 19.45], [-7.53, -1.79, 19.7], [-9.4, -4.35, 21.22], [-7.68, -1.55, 21.49], [-9.25, -4.26, 23.02], [-7.36, -4.64, 23.11], [-7.42, -1.6, 23.25], [-8.73, -2.59, 23.91], [-0.24, 0.13, 23.88], [-6.11, 4.18, 44.52], [-4.91, 1.54, 43.08], [-1.46, -0.42, 43.45], [-11.24, -3.11, 42.27], [-5.48, 3.82, 41.07], [-8.31, 2.53, 39.99], [-4.56, 2.38, 39.88], [-2.98, 3.1, 38.76], [-6.36, 4.31, 37.78], [-4.8, 1.53, 36.61], [-1.63, -0.31, 36.59], [-11.33, -3.06, 35.42], [-5.45, 3.8, 34.45], [-8.26, 2.54, 33.27], [-4.55, 2.37, 33.25], [-2.98, 3.1, 32.09], [-6.36, 4.31, 31.11], [-4.81, 1.55, 29.95], [-1.63, -0.31, 29.92], [-11.21, -3.01, 28.58], [-5.42, 3.8, 27.75], [-8.16, 2.56, 26.74], [-4.81, 2.07, 26.79], [-3.2, 2.48, 25.57], [-8.61, -3.9, 44.52], [-13.05, -0.48, 43.08], [-9.6, -2.44, 43.45], [-9.98, 0.93, 42.27], [-7.99, -4.25, 41.07], [-1.43, 0.51, 39.99], [-12.69, 0.36, 39.88], [-11.11, 1.08, 38.76], [-8.86, -3.76, 37.78], [-12.94, -0.49, 36.61], [-9.76, -2.33, 36.59], [-10.08, 0.98, 35.42], [-7.95, -4.27, 34.45], [-1.37, 0.52, 33.27], [-12.68, 0.35, 33.25], [-11.11, 1.08, 32.09], [-8.86, -3.76, 31.11], [-12.87, -0.47, 29.89], [-9.73, -2.32, 29.89], [-10.07, 1.02, 28.76], [-8.06, -4.31, 27.67], [-1.29, 0.32, 26.58], [-12.51, 0.5, 26.5], [-10.97, 1.61, 25.71], [-7.36, 0.14, 44.52], [-6.17, -2.5, 43.08], [-8.35, 1.6, 43.45], [-3.1, -1.09, 42.27], [-6.73, -0.22, 41.07], [-9.56, -1.51, 39.99], [-5.81, -1.66, 39.88], [-4.23, -0.94, 38.76], [-7.61, 0.27, 37.78], [-6.06, -2.5, 36.61], [-8.51, 1.71, 36.59], [-3.2, -1.04, 35.42], [-6.7, -0.24, 34.45], [-9.51, -1.49, 33.27], [-5.8, -1.67, 33.25], [-4.23, -0.94, 32.09], [-7.61, 0.27, 31.11], [-6.15, -2.45, 29.89], [-8.54, 1.73, 29.96], [-3.18, -1.01, 28.72], [-6.95, -0.26, 27.73], [-9.57, -1.35, 26.22], [-6.04, -1.8, 26.67], [-4.35, -1.06, 25.65]], "largest_force_eV_per_A": 0.021}, "run_times": ["structure search with the learned potential PET-MAD and D3 (216 atoms): 1,004 s on 16 vCPUs (AMD EPYC).", "r²SCAN+rVV10 potentials and edges of a bulk crystal in our DFT code, 2 runs (8 to 12 atoms): 6 to 10 s each on 16 vCPUs (AMD EPYC, Intel Xeon).", "HSE06 band edges of a bulk crystal in our DFT code, 2 runs (8 to 12 atoms): 10 to 15 s each on 16 vCPUs (AMD EPYC, Intel Xeon).", "r²SCAN+rVV10 relaxation of a slab in our DFT code, 3 runs (72 to 216 atoms): 56 to 539 s each on 16 vCPUs (Intel Xeon).", "r²SCAN+rVV10 single point of a slab in our DFT code, 3 runs (72 to 216 atoms): 31 to 283 s each on 16 vCPUs (Intel Xeon)."]}